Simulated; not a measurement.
{"property": "nucleation of a metal on a surface: a small cluster, flat against heaped", "metal": "Pd", "atoms": 3, "substrate": "θ-TaN(0001), with a full layer of NH in the places of the next N", "series": ["Pd clusters on θ-TaN(0001), with a full layer of NH in the places of the next N, by the number of atoms", "Clusters of 3 atoms on θ-TaN(0001), with a full layer of NH in the places of the next N, by the metal", "Clusters of 3 Pd atoms, by the substrate"], "slab": "The slab was cut from the bulk crystal, with 7 atomic layers, and Ta outermost on both sides before its top was covered. The lowest 3 are held at the bulk's places. Its cell has 108 atoms. θ-TaN has the structure of WC, and isn't the usual hexagonal phase, ε. Barrier films are mostly cubic or amorphous. The full, ordered layer is an idealised ending.", "method": "Plane-wave PAW DFT, with a dipole correction, a 3×3 k-mesh and 0.15 eV of Gaussian smearing, from which the energies are extrapolated to none. PBEsol (cutoff 510 eV) chose the structures. r²SCAN+rVV10 (510 eV) and RPBE (510 eV) relaxed those again wherever they give a value, with no wider search. All are on r²SCAN+rVV10's lattice. In the DFT code each final energy had a search for lower electronic states with collinear spins, which doesn't try every magnetic order. There is no spin–orbit, zero-point or thermal term, and no vibrations were calculated. The free atom is in each method's lowest state, which needn't be the real atom's.", "search": "The learned potentials PET-MAD-S v1.6.0 and PET-OMat-S v1.0.0 (with D3) and a third one relaxed 434 random, grown and altered starts, some of them as deep as the lone adatom, and any that split or came within 4.3 Å of its periodic image was dropped. PBEsol at 450 eV on a 2×2 k-mesh shifted off Γ began to relax 26 of their low structures, and went on with 12, of which 3 had the full settings. A potential also chose some of the relaxations' steps, but every structure here ends on DFT's own forces (at most 0.06 eV/Å, or 0.08 in the other relaxed methods).", "definitions": "A cluster is heaped if an atom sits on top of others, or stands over 1.2 Å above one and clearly further from the slab, so an upright one counts. Any other is called flat, and can be tilted, puckered or even three-dimensional. Either may be a saddle. One under which a bond of the slab has parted counts apart, as reacted. Reactions, alloying and defects weren't searched for. But for their difference, the energies are of the lower of flat and heaped, and a positive binding is a gain.", "known_errors": "This method missed our own marks against measurements. In r²SCAN+rVV10, dimers' binding on metals had a median error of 47% (0.09 eV; always guessing the measured median gives 34%), too strong in 6 of 14, with the right sign in 10 of 11 changes over 0.1 eV. Lone atoms' binding, nearly all on metals, had a median error of 26% (0.53 eV; always guessing the measured median gives 15%), too strong in 21 of 26, with the right sign in 48 of 62 changes over 0.1 eV. Whether the flat cluster of six is the lower gave the observed wetting in 50 of 59 pairs, and wrongly said 'wets' in 9 and 'does not wet' in 0, while guessing that metals alone are wetted gets 50. No nitride, silica or passivated face was among these. A search of twice the effort from another seed, on 25 random pairs of this sort, ended over 0.1 eV lower for 8 of 129 structures and as much higher for 1 (by at most 1.2 eV, or 11% of that one's binding against free atoms). It found 6 forms that the first hadn't, and missed 3. With a denser mesh (and a metal one layer thicker) or a wider sheet, the binding per atom of 12 clusters of four against free atoms moved by at most 0.09 eV (2%). Heaped less flat moved by at most 0.11 eV (10% of its mean size), but for one case whose new search missed the lowest heap, by 2.0 eV.", "doubts": ["Bulk Pd is magnetic in r²SCAN+rVV10 and RPBE, which the real metal isn't.", "Some of these results are doubtful; see the notes after them."], "note": "Its flat form's atoms differ in height by 1.2 Å, so that form isn't a level layer.", "energies_eV": {"heaped less flat, for the whole cluster (positive if flat is lower)": {"PBEsol": -0.34, "r²SCAN+rVV10": -0.33}, "binding per atom, against lone adatoms": {"PBEsol": 0.77, "r²SCAN+rVV10": 0.69, "RPBE": 0.9}, "binding of the last atom, against a lone adatom": {"PBEsol": 1.49, "r²SCAN+rVV10": 1.47, "RPBE": 1.82}, "energy per atom over the bulk metal": {"PBEsol": 2.37, "r²SCAN+rVV10": 2.38, "RPBE": 1.85}, "binding per atom, against free atoms": {"PBEsol": 2.08, "r²SCAN+rVV10": 2.06, "RPBE": 1.24}}, "agreement_on_the_sign": {"heaped less flat, for the whole cluster (positive if flat is lower)": "all 2 methods agree", "binding per atom, against lone adatoms": "all 3 methods agree"}, "changes_of_form": ["In RPBE the flat cluster became heaped."], "structures_in_PBEsol": {"surface_cell_ang": [[10.15, 0.0], [-5.07, 8.79]], "flat": {"shape": "planar", "raised_atoms": 0, "distances_between_neighbours_ang": [2.57, 2.58], "each_atom's_nearest_in_the_slab_ang": ["H 1.92", "H 2.10, H 2.18, H 2.21, N 2.22, N 2.43, N 2.55", "H 2.03, N 2.05, H 2.25"], "heights_over_the_clean_slab's_highest_atom_but_H_ang": [2.78, 1.62, 1.69], "largest_move_of_a_slab_atom_but_H_ang": 0.13, "bader_charge_e": -0.04, "atoms'_Hirshfeld_moments_muB": [0.0, 0.0, 0.0], "moment_of_the_cell_muB": 0.0, "work_function_eV": 3.98, "binding_within_the_cluster_lifted_off_and_frozen_eV": 3.07, "binding_of_that_frozen_cluster_to_the_slab_eV": 2.83, "distance_to_its_periodic_image_ang": 5.8, "atoms_from_its_middle_ang": ["Pd 0.05 -0.51 0.75", "Pd -2.19 0.00 -0.41", "Pd 2.14 0.52 -0.34"], "nearest_slab_atoms_ang": ["H 0.31 0.02 -1.08", "N 0.96 0.26 -1.99", "H -1.00 -1.61 -1.06", "H -4.27 0.25 -0.99", "H -1.27 1.91 -1.02", "N -1.41 -1.33 -2.01", "H 3.74 1.96 -1.00", "H 3.60 -1.30 -1.00", "N -4.01 0.24 -1.99", "N 3.62 1.75 -2.00", "N -1.42 1.79 -2.04", "Ta -2.30 0.25 -3.23", "N 3.63 -1.25 -2.03", "H 1.05 -2.53 -1.01", "H 1.09 3.10 -1.02", "Ta 2.77 0.25 -3.23", "H -3.95 -2.68 -1.01", "N 1.07 3.19 -2.04"]}, "heaped": {"shape": "planar", "raised_atoms": 2, "distances_between_neighbours_ang": [2.46, 2.47, 2.48], "each_atom's_nearest_in_the_slab_ang": ["H 3.04, H 3.18, H 3.33", "H 2.11, H 2.12, N 2.22, N 2.22, H 2.28", "H 3.00, H 3.17, H 3.26"], "heights_over_the_clean_slab's_highest_atom_but_H_ang": [3.62, 1.61, 3.58], "largest_move_of_a_slab_atom_but_H_ang": 0.08, "bader_charge_e": -0.19, "atoms'_Hirshfeld_moments_muB": [0.0, 0.0, 0.0], "moment_of_the_cell_muB": 0.0, "work_function_eV": 4.37, "binding_within_the_cluster_lifted_off_and_frozen_eV": 4.46, "binding_of_that_frozen_cluster_to_the_slab_eV": 1.77, "distance_to_its_periodic_image_ang": 8.1, "atoms_from_its_middle_ang": ["Pd 1.19 -0.38 0.68", "Pd -0.26 -0.48 -1.32", "Pd -0.93 0.86 0.64"], "nearest_slab_atoms_ang": ["H 1.19 -1.88 -1.96", "H -2.19 0.08 -1.97", "N -1.78 -0.17 -2.90", "N 0.79 -1.65 -2.90", "H 0.85 1.43 -1.92", "N 0.84 1.40 -2.95", "Ta -0.05 -0.14 -4.14", "H -1.71 -3.02 -1.93", "H -1.67 2.74 -1.92", "H 3.26 -0.11 -1.92"]}}, "lone_adatom": {"binding_against_the_free_atom_eV": {"PBEsol": 1.31, "r²SCAN+rVV10": 1.37, "RPBE": 0.34}, "in_PBEsol": {"each_atom's_nearest_in_the_slab_ang": ["H 2.10, H 2.13, H 2.13, N 2.31, N 2.45, N 2.46"], "heights_over_the_clean_slab's_highest_atom_but_H_ang": [1.65], "largest_move_of_a_slab_atom_but_H_ang": 0.09, "bader_charge_e": 0.04, "atoms'_Hirshfeld_moments_muB": [0.0], "moment_of_the_cell_muB": 0.0, "work_function_eV": 3.11}}, "free_atom's_unpaired_electrons": {"PBEsol": 0.0, "r²SCAN+rVV10": 0.0, "RPBE": 0.0}, "bulk_metal_cohesive_energy_eV": {"PBEsol": 4.44, "r²SCAN+rVV10": 4.44, "RPBE": 3.09}, "clean_slab_in_PBEsol": {"work_function_eV": 2.85}, "other_runs": "Those of the lone adatom, the clean slab and the other references are in this pair's record of two atoms, and each smaller cluster's in its own.", "notes_on_the_results": {"doubts": ["The lone adatom is only metastable. A separate search found one that stretches or opens a bond of the surface, and is more strongly bound by 0.28 eV in r²SCAN+rVV10 (17% of its binding) and 0.34 eV in RPBE (50% of its binding).", "With 2 Pd a reacted structure lies lower in PBEsol, so the intact ones that the energies use are only metastable.", "The program questioned the state or energy of the lone adatom in r²SCAN+rVV10 (lower_energy_magnetic_state), the flat cluster in r²SCAN+rVV10 (lower_energy_magnetic_state), the heaped cluster in r²SCAN+rVV10 (lower_energy_magnetic_state) and the clean slab in r²SCAN+rVV10 (lower_energy_magnetic_state).", "The clean slab is magnetic in r²SCAN+rVV10, which may be an artefact, and the energies there include whatever of that magnetism the metal quenches."]}, "run_times": ["relaxations with a learned potential, and not DFT, 4 runs (111 atoms): 1 to 17 s each on one shared H100.", "search for a cluster's structures on the learned potential PET-MAD-S v1.6.0 (111 atoms): 732 s on 8 vCPUs (AMD EPYC).", "search for a cluster's structures on the learned potential PET-OMat-S v1.0.0 (111 atoms): 649 s on 8 vCPUs (AMD EPYC).", "PBEsol points of a first look at a cluster, in the DFT code, 4 runs (111 atoms): 116 to 240 s each on 8 vCPUs (AMD EPYC, Intel Xeon).", "PBEsol points of a first look at a cluster (first steps chosen on PET-MAD-S v1.6.0, corrected to them), in the DFT code, 13 runs (111 atoms): 122 to 584 s each on 8 vCPUs (AMD EPYC, AMD EPYC 9755, Intel Xeon).", "PBEsol points of a first look at a cluster (first steps chosen on PET-OMat-S v1.0.0, corrected to them), in the DFT code, 9 runs (111 atoms): 140 to 206 s each on 8 vCPUs (AMD EPYC, Intel Xeon).", "PBEsol points that relax a cluster (first steps chosen on PET-OMat-S v1.0.0, corrected to them), in the DFT code, 2 runs (111 atoms): 153 to 421 s each on 8 vCPUs (Intel Xeon).", "PBEsol points that relax a cluster, with the search for lower states, in the DFT code (111 atoms): 532 s on 32 vCPUs (Intel Xeon).", "PBEsol points that relax a cluster, with the search for lower states (first steps chosen on PET-MAD-S v1.6.0, corrected to them), in the DFT code, 2 runs (111 atoms): 652 s each on 32 vCPUs (AMD EPYC).", "search for a cluster's structures at the lone adatom's depth, on the learned potential PET-MAD-S v1.6.0 (111 atoms): 178 s on 16 vCPUs (AMD EPYC).", "search for a cluster's structures at the lone adatom's depth, on the learned potential PET-OMat-S v1.0.0 (111 atoms): 215 s on 16 vCPUs (AMD EPYC).", "r²SCAN+rVV10 points that relax a cluster, with the search for lower states, in the DFT code (111 atoms): 6,605 s on 32 vCPUs (Intel Xeon).", "RPBE points that relax a cluster, with the search for lower states, in the DFT code, 2 runs (111 atoms): 793 to 1,106 s each on 32 vCPUs (AMD EPYC, Intel Xeon).", "PBEsol single points of a cluster lifted off its slab, with the search for lower states, in the DFT code, 2 runs (3 atoms): 38 to 48 s each on 8 vCPUs (AMD EPYC).", "r²SCAN+rVV10 points that relax a cluster, with the search for lower states (first steps chosen on PET-MAD-S v1.6.0, corrected to them), in the DFT code (111 atoms): 3,752 s on 32 vCPUs (Intel Xeon).", "RPBE points that relax a cluster, with the search for lower states (first steps chosen on PET-MAD-S v1.6.0, corrected to them), in the DFT code (111 atoms): 2,084 s on 32 vCPUs (Intel Xeon)."]}